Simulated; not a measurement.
{"series": "Ordered monolayers: R = 1H,1H,2H,2H-perfluorodecyl; bare tetragonal SrTiO₃(001), SrO-ended; 3.30 molecules per nm²", "what_changes": "the head", "about": "These values are gathered from the members' own records, and the series may have further members that aren't given here. A pair of members is compared in the methods that have both. The methods disagree on it if two put it in opposite orders, each by more than any stated margin, and it's otherwise too close to tell if one is within that margin. Signs are counted likewise. A percentage is null where the mean size is within the margin. Agreement between methods doesn't show that they're right.", "quantities": [{"quantity": "the energy of the equation, per molecule, in eV", "methods_and_checks": ["Plane-wave PAW DFT in VASP 6.6.1, at 0 K with no vibrations. rev-vdW-DF2 relaxed the structures, and r²SCAN+rVV10, optB88-vdW and BEEF-vdW are single points on those. This slab is thin: with four more planes, one layer's change of work function grew by 0.29 eV (12%), and the energy moved by at most 0.05 eV (4%). These calculations missed our marks against measured monolayers, as their changes of work function are off by 69 to 87%, mostly too negative, and their energies are unchecked. A second, harder search of 55 random layers found a packing over 0.1 eV lower for 3 of them, by up to 0.3 eV (16%). It moved their changes of work function, which depend strongly on the packing, by about 0.14 eV (12%) on average, and by up to 1.6 eV."], "members": [{"member": "R–COOH → RCOO* + H*", "rev-vdW-DF2": -2.75, "r²SCAN+rVV10": -3.23, "optB88-vdW": -3.46, "BEEF-vdW": -2.74}, {"member": "R–NH₂ → RNH₂*", "rev-vdW-DF2": -1.26, "r²SCAN+rVV10": -1.51, "optB88-vdW": -1.84, "BEEF-vdW": -1.3}, {"member": "R–OH → RO* + H*", "rev-vdW-DF2": -1.93, "r²SCAN+rVV10": -2.26, "optB88-vdW": -2.52, "BEEF-vdW": -1.95}, {"member": "R–PO(OH)₂ → RPO₃H* + H*", "note": "Protons moved as it relaxed. In each cell the molecules have given 2 to the face, where by the equation they give 1. The values are of the relaxed structure. One of the face's Sr has moved by 2.3 Å under the layer, and the values include that change of the face.", "rev-vdW-DF2": -3.65, "r²SCAN+rVV10": -3.95, "optB88-vdW": -4.32, "BEEF-vdW": -3.84}, {"member": "R–SH → RS* + H*", "rev-vdW-DF2": -1.9, "r²SCAN+rVV10": -2.17, "optB88-vdW": -2.39, "BEEF-vdW": -1.98}], "agreement": {"margin": 0.1, "all methods": {"on_each_member's_sign": {"agree": 5, "disagree": 0}, "on_each_pair's_order": {"agree": 9, "disagree": 0, "too_close_to_tell": 1}}, "r²SCAN+rVV10 against rev-vdW-DF2": {"on_each_member's_sign": {"agree": 5, "disagree": 0}, "on_each_pair's_order": {"agree": 9, "disagree": 0, "too_close_to_tell": 1}, "mean_difference": -0.326, "mean_absolute_difference_as_percent_of_the_mean_size": 14.2, "mean_absolute_difference_in_changes_between_members_as_percent_of_their_mean_size": 9.2}, "optB88-vdW against rev-vdW-DF2": {"on_each_member's_sign": {"agree": 5, "disagree": 0}, "on_each_pair's_order": {"agree": 9, "disagree": 0, "too_close_to_tell": 1}, "mean_difference": -0.608, "mean_absolute_difference_as_percent_of_the_mean_size": 26.5, "mean_absolute_difference_in_changes_between_members_as_percent_of_their_mean_size": 9.4}, "BEEF-vdW against rev-vdW-DF2": {"on_each_member's_sign": {"agree": 5, "disagree": 0}, "on_each_pair's_order": {"agree": 9, "disagree": 0, "too_close_to_tell": 1}, "mean_difference": -0.064, "mean_absolute_difference_as_percent_of_the_mean_size": 3.0, "mean_absolute_difference_in_changes_between_members_as_percent_of_their_mean_size": 8.2}}}, {"quantity": "the change of work function, in eV", "methods_and_checks": ["Plane-wave PAW DFT in VASP 6.6.1, at 0 K with no vibrations. rev-vdW-DF2 relaxed the structures, and r²SCAN+rVV10, optB88-vdW and BEEF-vdW are single points on those. This slab is thin: with four more planes, one layer's change of work function grew by 0.29 eV (12%), and the energy moved by at most 0.05 eV (4%). These calculations missed our marks against measured monolayers, as their changes of work function are off by 69 to 87%, mostly too negative, and their energies are unchecked. A second, harder search of 55 random layers found a packing over 0.1 eV lower for 3 of them, by up to 0.3 eV (16%). It moved their changes of work function, which depend strongly on the packing, by about 0.14 eV (12%) on average, and by up to 1.6 eV."], "members": [{"member": "R–COOH → RCOO* + H*", "rev-vdW-DF2": 3.25, "r²SCAN+rVV10": 3.43, "optB88-vdW": 3.29, "BEEF-vdW": 3.36}, {"member": "R–NH₂ → RNH₂*", "rev-vdW-DF2": -0.35, "r²SCAN+rVV10": -0.3, "optB88-vdW": -0.35, "BEEF-vdW": -0.36}, {"member": "R–OH → RO* + H*", "rev-vdW-DF2": 2.32, "r²SCAN+rVV10": 2.51, "optB88-vdW": 2.35, "BEEF-vdW": 2.43}, {"member": "R–PO(OH)₂ → RPO₃H* + H*", "note": "Protons moved as it relaxed. In each cell the molecules have given 2 to the face, where by the equation they give 1. The values are of the relaxed structure. One of the face's Sr has moved by 2.3 Å under the layer, and the values include that change of the face.", "rev-vdW-DF2": 3.02, "r²SCAN+rVV10": 3.19, "optB88-vdW": 3.06, "BEEF-vdW": 3.19}, {"member": "R–SH → RS* + H*", "rev-vdW-DF2": 4.19, "r²SCAN+rVV10": 4.4, "optB88-vdW": 4.25, "BEEF-vdW": 4.34}], "agreement": {"margin": 0.3, "all methods": {"on_each_member's_sign": {"agree": 4, "disagree": 0, "too_close_to_tell": 1}, "on_each_pair's_order": {"agree": 9, "disagree": 0, "too_close_to_tell": 1}}, "r²SCAN+rVV10 against rev-vdW-DF2": {"on_each_member's_sign": {"agree": 4, "disagree": 0, "too_close_to_tell": 1}, "on_each_pair's_order": {"agree": 9, "disagree": 0, "too_close_to_tell": 1}, "mean_difference": 0.16, "mean_absolute_difference_as_percent_of_the_mean_size": 6.1, "mean_absolute_difference_in_changes_between_members_as_percent_of_their_mean_size": 3.4}, "optB88-vdW against rev-vdW-DF2": {"on_each_member's_sign": {"agree": 5, "disagree": 0}, "on_each_pair's_order": {"agree": 9, "disagree": 0, "too_close_to_tell": 1}, "mean_difference": 0.034, "mean_absolute_difference_as_percent_of_the_mean_size": 1.3, "mean_absolute_difference_in_changes_between_members_as_percent_of_their_mean_size": 1.3}, "BEEF-vdW against rev-vdW-DF2": {"on_each_member's_sign": {"agree": 5, "disagree": 0}, "on_each_pair's_order": {"agree": 9, "disagree": 0, "too_close_to_tell": 1}, "mean_difference": 0.106, "mean_absolute_difference_as_percent_of_the_mean_size": 4.2, "mean_absolute_difference_in_changes_between_members_as_percent_of_their_mean_size": 4.0}}}]}